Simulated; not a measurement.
{"property": "how strain changes a point defect's energies", "host": "bixbyite In2O3", "formula": "In2O3", "defect": "Hf on a site of In paired with Mg on a site of In", "symbol": "Hf_In–Mg_In", "method": "Plane-wave PAW DFT, in a supercell of 160 sites with one k-point away from Γ, Gaussian smearing of 0.01 eV and no symmetry, at 0 K and without vibrations, dispersion or spin–orbit coupling. Each charge starts from its own lowest site, structure and spin, which a search of many sites, rebonded shapes and random moves had found in r²SCAN and HSE06, without strain and with an older build. HSE06 relaxed the atoms to 0.005 eV/Å without strain, and to 0.01 at each strain of the series. DD-r²SCAN, r²SCAN and HSEsol each moved the atoms again, without strain. Each method has its own lattice and elastic constants, and its cutoff's middle is 510 eV in HSE06, 570 eV in DD-r²SCAN, 570 eV in r²SCAN and 570 eV in HSEsol. DD-r²SCAN is a dielectric-dependent global hybrid on r²SCAN, whose 23.2% of exact exchange is the inverse of r²SCAN's optical permittivity. Each relaxed cell was searched for lower electronic states, with an open shell's net spin held. A strained one starts from the unstrained structure and magnetic order, so another form may come lower under strain. Dipoles come from the stress less the perfect supercell's, averaged over the defect's own symmetry. Charged formation energies have Kumagai and Oba's correction, with r²SCAN's static permittivity and its slope in the strain. Their dipoles take the band edge's own slope, in place of the program's estimated offset.", "known_error": "Against measurements, and as a share of their mean size, HSE06 missed the volumes of 12 dopants in Si, Ge, GaAs and diamond by 20% on average, the pressure shifts of 16 levels in Si, Ge, GaAs and InP by 19%, and the traceless dipoles of 6 defects in Si and diamond by 26%, with every clear sign right. Most of those levels' shifts are largely the band's own. No other host was checked, and so no oxide or nitride.", "definitions": "Strain and stress are positive in tension. The conventional cell's a lies along x and its b in the plane of x and y, and tensors are listed as xx, yy, zz, yz, xz and xy. The elastic dipole is minus the formation energy's slope in the strain, with the atoms' chemical potentials fixed. The relaxation volume is that energy's slope in the pressure, where 1 Å³ is 6.24 meV/GPa. It's the crystal's change of volume at a fixed number of sites. An atom's listed neighbours are only its nearest, and may leave out bonds that are over about a tenth longer. A charged defect's values depend on where its electrons go, and have the Fermi level tied to the valence band's top unless they name the conduction band. Where a strain splits either edge, dipoles and slopes take its mean, while the series takes the highest valence state and the lowest conduction one. Under biaxial strain the crystal is a film on the named plane with a free face, and under uniaxial stress a bar along the named direction with free sides, both by linear elasticity. Slopes are for the printed orientation under each equivalent plane or direction. The series takes at each sign the one that lowers the energy most, as if the defect could turn. Each charge is oriented and turned by itself, so the difference of two charges' printed slopes needn't be a level's. The values hold only for the printed form and its copies under the host's symmetry. Any form on an unlike site or along an unlike bond wasn't strained, though it can lie close in energy and have slopes of the other sign.", "notes": ["All the methods share a supercell and k-point that needn't have the host's symmetry. Where an unpaired electron has nearly equal orbitals to choose from, that can pick one or turn the dipole.", "r²SCAN has no value for the charge +1, since its spin was shared out differently."], "host_crystal": {"space_group": "Ia-3", "a_b_c_Å": {"HSE06": [10.139, 10.139, 10.139], "DD-r²SCAN": [10.079, 10.079, 10.079], "r²SCAN": [10.157, 10.157, 10.157], "HSEsol": [10.058, 10.058, 10.058]}, "volume_per_atom_Å3": {"HSE06": 13.03, "DD-r²SCAN": 12.8, "r²SCAN": 13.1, "HSEsol": 12.72}, "bulk_modulus_GPa": {"HSE06": 171, "DD-r²SCAN": 186, "r²SCAN": 169, "HSEsol": 183}, "elastic_constants_in_HSE06_GPa": {"C11": 260, "C12": 127, "C44": 67}, "band_gap_eV": {"HSE06": 2.64, "DD-r²SCAN": 3.67, "r²SCAN": 1.67, "HSEsol": 2.68}, "gap_under_pressure_meV_per_GPa": {"HSE06": 37.1, "DD-r²SCAN": 35.6, "r²SCAN": 33.7, "HSEsol": 34.7}, "dipole_to_add_per_unit_charge_for_the_conduction_band_in_HSE06_eV": [6.3, 6.3, 6.3, 0.0, 0.0, 0.0]}, "states": [{"charge": 1, "net_spin_μB": 1, "structure_in_HSE06": {"point_group_within_0.04_Å": "1", "in_words": "One Hf has 6 O at 2.05 to 2.18 Å, and lies on a site of In, which in the perfect crystal has 6 neighbours at a mean 2.19 Å. One Mg has 6 O at 2.11 to 2.19 Å, and lies on a site of In, which in the perfect crystal has 6 neighbours at a mean 2.18 Å. The largest moments, in μB, are 0.73 on O.", "nearest_atoms_Å": ["Hf -0.03 -1.07 -1.22", "Mg 0.03 1.07 1.22", "O -1.29 -0.38 0.23", "O 0.88 -2.61 -0.19", "O -0.94 -2.60 -2.32", "O 1.25 -0.39 -2.76", "O 1.21 2.49 2.25", "O 1.36 0.10 -0.10", "O 0.91 -0.24 2.66", "O -0.98 2.41 -0.13", "O -1.56 1.87 2.49", "O -1.42 0.10 -2.43"]}, "Bader_charges_and_volumes_in_HSE06": "Hf +2.75 e and 10.4 Å³; Mg +1.76 e and 5.0 Å³; the perfect host's In +1.97 e and 12.1 Å³; the perfect host's O -1.32 e and 13.6 Å³", "elastic_dipole_eV": {"HSE06": [-6.2, -5.5, -2.6, -0.1, 0.7, -0.5], "DD-r²SCAN": [-5.7, -5.2, -2.6, -0.1, 0.8, -0.1], "HSEsol": [-6.8, -5.8, -2.5, -0.1, 0.6, -0.8]}, "relaxation_volume_Å3": {"HSE06": -4.4, "DD-r²SCAN": -3.9, "HSEsol": -4.4}, "relaxation_volume_with_the_Fermi_level_at_the_conduction_band_Å3": {"HSE06": 1.5, "DD-r²SCAN": 1.8, "HSEsol": 1.2}, "slopes_of_the_formation_energy": {"meV_per_%_of_biaxial_strain": {"(0 0 1)": {"HSE06": 92, "DD-r²SCAN": 83, "HSEsol": 100}, "(0 1 0)": {"HSE06": 34, "DD-r²SCAN": 30, "HSEsol": 34}, "(1 0 0)": {"HSE06": 20, "DD-r²SCAN": 20, "HSEsol": 15}}, "meV_per_%_of_strain_under_uniaxial_stress": {"[1 1 0]": {"HSE06": 38, "DD-r²SCAN": 30, "HSEsol": 45}, "[1 -1 0]": {"HSE06": 24, "DD-r²SCAN": 27, "HSEsol": 24}, "[1 0 -1]": {"HSE06": 21, "DD-r²SCAN": 20, "HSEsol": 19}, "[1 0 1]": {"HSE06": 2, "DD-r²SCAN": 0, "HSEsol": 4}, "[0 1 -1]": {"HSE06": 6, "DD-r²SCAN": 6, "HSEsol": 4}, "[0 1 1]": {"HSE06": 8, "DD-r²SCAN": 8, "HSEsol": 6}}}}, {"charge": 0, "net_spin_μB": 0, "structure_in_HSE06": {"point_group_within_0.1_Å": "1", "in_words": "One Hf has 6 O at 2.04 to 2.18 Å, and lies on a site of In, which in the perfect crystal has 6 neighbours at a mean 2.19 Å. One Mg has 6 O at 2.12 to 2.25 Å, and lies on a site of In, which in the perfect crystal has 6 neighbours at a mean 2.18 Å.", "nearest_atoms_Å": ["Hf -0.01 -1.09 -1.26", "Mg 0.01 1.09 1.26", "O -1.29 -0.42 0.20", "O 0.90 -2.64 -0.24", "O -0.92 -2.62 -2.37", "O 1.33 2.46 2.18", "O 1.27 -0.42 -2.81", "O -1.40 2.00 2.56", "O 1.38 0.07 -0.14", "O 0.94 -0.27 2.62", "O -0.95 2.37 -0.17", "O -1.40 0.07 -2.47"]}, "Bader_charges_and_volumes_in_HSE06": "Hf +2.74 e and 10.4 Å³; Mg +1.76 e and 5.1 Å³", "elastic_dipole_eV": {"HSE06": [-6.5, -6.3, -6.0, -0.3, 0.1, 0.3], "DD-r²SCAN": [-6.6, -6.4, -6.1, -0.4, 0.0, 0.4], "r²SCAN": [-7.0, -6.8, -6.5, -0.3, 0.2, 0.3], "HSEsol": [-6.5, -6.3, -6.0, -0.3, 0.1, 0.3]}, "relaxation_volume_Å3": {"HSE06": -5.8, "DD-r²SCAN": -5.5, "r²SCAN": -6.4, "HSEsol": -5.5}, "slopes_of_the_formation_energy": {"meV_per_%_of_biaxial_strain": {"(0 0 1)": {"HSE06": 69, "DD-r²SCAN": 68, "r²SCAN": 73, "HSEsol": 67}, "(0 1 0)": {"HSE06": 63, "DD-r²SCAN": 62, "r²SCAN": 67, "HSEsol": 62}, "(1 0 0)": {"HSE06": 59, "DD-r²SCAN": 59, "r²SCAN": 63, "HSEsol": 57}}, "meV_per_%_of_strain_under_uniaxial_stress": {"[1 1 0], [1 0 1]": {"HSE06": 20, "DD-r²SCAN": 20, "r²SCAN": 21, "HSEsol": 19}, "[1 -1 0]": {"HSE06": 27, "DD-r²SCAN": 29, "r²SCAN": 29, "HSEsol": 27}, "[1 0 -1], [0 1 1]": {"HSE06": 23, "DD-r²SCAN": 23, "r²SCAN": 25, "HSEsol": 23}, "[0 1 -1]": {"HSE06": 16, "DD-r²SCAN": 15, "r²SCAN": 17, "HSEsol": 15}}}}], "levels": [{"transition": "(+1/0)", "above_the_valence_band_eV": {"HSE06": 0.4, "DD-r²SCAN": 0.9, "HSEsol": 0.32}, "growth_of_its_distance_from_the_valence_band_meV_per_GPa": {"HSE06": -9, "DD-r²SCAN": -10, "HSEsol": -7}, "growth_of_its_distance_from_the_conduction_band_meV_per_GPa": {"HSE06": 46, "DD-r²SCAN": 46, "HSEsol": 42}}], "agreement_of_the_methods": "Each of the defect's volumes and slopes has 3 to 4 methods. Of the 19 that aren't close to zero, they agree on every sign, and their range is a median 12% of the largest size. They agree on the order of the charges' volumes.", "series_in_HSE06": {"hydrostatic_pressure": {"volume_change_%": [-1.5, 0.0, 1.5], "pressure_GPa": [2.66, 0.0, -2.47], "band_gap_eV": [2.734, 2.637, 2.543], "charge_+1": {"change_in_formation_energy_meV": [-77, 0, 68], "the_same_at_the_conduction_band_meV": [20, 0, -26], "mean_distance_from_Hf_to_its_6_nearest_O_Å": [2.098, 2.105, 2.112], "mean_distance_from_Mg_to_its_6_nearest_O_Å": [2.133, 2.15, 2.166]}, "charge_0": {"change_in_formation_energy_meV": [-97, 0, 90], "mean_distance_from_Hf_to_its_6_nearest_O_Å": [2.098, 2.106, 2.113], "mean_distance_from_Mg_to_its_6_nearest_O_Å": [2.148, 2.165, 2.182]}, "(+1/0)_above_the_valence_band_eV": [0.379, 0.399, 0.421]}, "biaxial_strain_on_(0 0 1)_unless_another_is_named": {"strain_%": [-2.0, -1.0, 0.0, 1.0, 2.0], "stress_GPa": [-5.54, -2.7, 0.0, 2.56, 4.99], "volume_change_per_unit_strain": 1.02, "band_gap_eV": [2.72, 2.685, 2.637, 2.558, 2.467], "rise_of_the_valence_top_beyond_its_mean_slope_meV": [38, 15, 0, 13, 33], "charge_+1": {"plane": ["(0 0 1)", "(0 0 1)", null, "(1 0 0)", "(1 0 0)"], "change_in_formation_energy_meV": [-184, -87, 0, 29, 59], "the_same_at_the_conduction_band_meV": [-102, -40, 0, -50, -112], "mean_distance_from_Hf_to_its_6_nearest_O_Å": [2.094, 2.099, 2.105, 2.109, 2.114], "mean_distance_from_Mg_to_its_6_nearest_O_Å": [2.131, 2.139, 2.15, 2.159, 2.168]}, "charge_0": {"plane": ["(0 0 1)", "(0 0 1)", null, "(1 0 0)", "(1 0 0)"], "change_in_formation_energy_meV": [-146, -71, 0, 56, 106], "mean_distance_from_Hf_to_its_6_nearest_O_Å": [2.095, 2.1, 2.106, 2.11, 2.115], "mean_distance_from_Mg_to_its_6_nearest_O_Å": [2.147, 2.156, 2.165, 2.178, 2.192]}, "(+1/0)_above_the_valence_band_eV": [0.438, 0.416, 0.399, 0.427, 0.447]}, "uniaxial_stress_along_[1 1 0]_unless_another_is_named": {"strain_%": [-1.0, 0.0, 1.0], "stress_GPa": [-1.81, 0.0, 1.74], "volume_change_per_unit_strain": 0.35, "band_gap_eV": [2.654, 2.637, 2.612], "rise_of_the_valence_top_beyond_its_mean_slope_meV": [5, 0, 3], "charge_+1": {"direction": ["[1 1 0]", null, "[1 0 1]"], "change_in_formation_energy_meV": [-38, 0, 3], "the_same_at_the_conduction_band_meV": [-21, 0, -22], "mean_distance_from_Hf_to_its_6_nearest_O_Å": [2.103, 2.105, 2.107], "mean_distance_from_Mg_to_its_6_nearest_O_Å": [2.146, 2.15, 2.155]}, "charge_0": {"direction": ["[1 -1 0]", null, "[0 1 -1]"], "change_in_formation_energy_meV": [-29, 0, 16], "mean_distance_from_Hf_to_its_6_nearest_O_Å": [2.104, 2.106, 2.108], "mean_distance_from_Mg_to_its_6_nearest_O_Å": [2.162, 2.165, 2.168]}, "(+1/0)_above_the_valence_band_eV": [0.409, 0.399, 0.412]}}, "run_times": ["HSE06 relaxation and search for lower states of the perfect supercell, in the DFT code (160 atoms): 33 s on one H200.", "HSE06 relaxation and search for lower states, in the DFT code, 2 runs (160 atoms): 37 to 66 s each on one H100.", "HSE06 relaxations and searches for lower states under strain of the perfect supercell, in the DFT code (160 atoms): 53 s on one H100.", "HSE06 relaxations and searches for lower states under strain of the perfect supercell, in the DFT code, 6 runs (160 atoms): 51 to 116 s each on one H200.", "HSE06 relaxations and searches for lower states under strain, in the DFT code, 2 runs (160 atoms): 260 to 321 s each on one H100.", "DD-r²SCAN relaxation and search for lower states of the perfect supercell, in the DFT code (160 atoms): 50 s on one H100.", "DD-r²SCAN relaxation and search for lower states, in the DFT code, 2 runs (160 atoms): 67 to 86 s each on one H100.", "r²SCAN relaxation and search for lower states of the perfect supercell, in the DFT code (160 atoms): 91 s on 16 vCPUs (AMD EPYC).", "r²SCAN relaxation and search for lower states, in the DFT code, 2 runs (160 atoms): 218 to 867 s each on 16 vCPUs (AMD EPYC 9755).", "HSEsol relaxation and search for lower states of the perfect supercell, in the DFT code (160 atoms): 105 s on one H200.", "HSEsol relaxation and search for lower states, in the DFT code, 2 runs (160 atoms): 49 to 121 s each on one H100."]}